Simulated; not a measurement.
{"formula": "GaTa2V2Se8", "space_group": "Imm2", "property": "Bader charges", "method": {"name": "r²SCAN, with Bader's analysis of the density", "program": "our DFT code", "known_error": "In our tests on over 100 crystals, our DFT code's and VASP's mean charges of an element differed by 0.01 e in the median, and by about 0.3 e at most, in perchlorates, where our DFT code's match a calculation with all the electrons."}, "notes": ["A Bader charge is not an oxidation state: in a salt it's usually smaller, and in an alloy it also counts how the atoms share the space.", "Our own script averages the atoms' charges, and gives any maximum of the density on a bond between two like atoms of a non-metal or metalloid to those atoms.", "The values leave out spin–orbit coupling.", "The remaining notes are on the crystal's structure and ground state.", "r²SCAN can choose the wrong magnetic order, or give one to a crystal that really has none."], "caution": "The crystal's structure or ground state is in some doubt; see the notes after the results.", "values": {"mean_charges_e": {"Ga": 1.07, "Ta": 1.71, "V": 1.3, "Se": -0.89}, "mean_basin_volumes_Å3": {"Ga": 15.1, "Ta": 14.0, "V": 11.0, "Se": 27.4}}, "structure": {"cell": {"a": 7.38, "b": 7.437, "c": 10.37}, "sites": [["Ga", "2a", 0, 0, 0], ["Ta", "4c", 0.2094, 0, 0.3948], ["V", "4d", 0, 0.223, 0.6062], ["Se", "4c", 0.2593, 0, 0.6272], ["Se", "4c", 0.272, 0, 0.1301], ["Se", "4d", 0, 0.2627, 0.363], ["Se", "4d", 0, 0.2685, 0.8616]], "relaxed_in": "r²SCAN", "starting_structure": "a guess, made by putting other elements into another crystal's structure, and relaxing or resizing it with learned potentials"}, "ground_state": {"method": "r²SCAN", "program": "our DFT code", "energy_above_hull_meV_per_atom": 0, "magnetic_order": "ferrimagnetic", "kind_of_order_is_decided_in_this_method": false}, "notes_on_the_results": {"notes": ["The remaining notes are on the crystal's structure and ground state.", "The magnetic order is undecided, since the runs disagree on how the lowest states rank.", "In its magnetic order, a distortion shifts atoms by up to 0.04 Å, which is averaged out in the structure that is given.", "Calculated moments can open a gap as narrow as this crystal's in one that is really a metal, as r²SCAN's do in TaSe₂, though a real gap may also be wider."]}, "run_times": {"this_property": ["Our DFT code, r²SCAN single point with Bader charges (26 atoms, 72 k-points, spin-polarised): 2.2 min on 16 vCPUs (AMD EPYC)."]}}